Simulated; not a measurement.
{"formula": "CuZnF5", "space_group": "C2/c", "property": "phonon spectrum", "method": {"name": "harmonic phonons by finite displacements in r²SCAN", "program": "Our DFT code for the forces and phonopy 4.13 for the interpolation, with our own scripts for the force constants and sums", "known_error": "In our tests of r²SCAN, 11 of 136 crystals with a measured structure had an imaginary mode, and in 7 crystals whose lowest mode was at 20i to 73i cm⁻¹, VASP's lay within 9 cm⁻¹ of it."}, "notes": ["The force constants are from frozen waves at 8 distinct wavevectors, on a superlattice that is at least 10 Å across.", "Its magnetic state has less symmetry than its space group, as has any distortion that comes with it, which can split modes, and where it makes two kinds of one named point, the softer is listed.", "The LO–TO splitting is from Born charges and ε∞ found by perturbation theory in our DFT code with PBEsol+U, on the crystal as relaxed in PBEsol+U, with a U of 7 eV on Cu, so the longitudinal modes and the highest frequency are less sure than the rest.", "The optical frequencies at Γ are without the shift of the longitudinal modes.", "The zone's boundary is listed only where a wave doubles the cell.", "The dispersion's lines are in the reciprocal axes of the conventional cell, and run from Γ up to the wave that doubles the primitive cell. A point with * is interpolated, which is least sure for the lowest branches, and can make a real mode imaginary. At ζ = 0 the longitudinal modes have their shift for that direction. The moments make some equivalent directions unlike. Each line is only one of those, and its indices don't say which.", "A negative frequency is an imaginary one.", "Wavevectors q are in the reciprocal axes of the conventional cell.", "The remaining notes are on the crystal's structure and ground state.", "r²SCAN can choose the wrong magnetic order, or give one to a crystal that really has none."], "caution": "Some of these results are doubtful; see the notes after them.", "structure": {"cell": {"a": 8.291, "b": 6.092, "c": 7.221, "beta": 115.63}, "sites": [["Cu", "4a", 0, 0, 0], ["Zn", "4e", 0, 0.4706, 0.25], ["F", "4e", 0, 0.0938, 0.25], ["F", "8f", 0.026, 0.3019, 0.9673], ["F", "8f", 0.2468, 0.0465, 0.6349]], "relaxed_in": "r²SCAN", "starting_structure": "a guess, made by putting other elements into another crystal's structure, and relaxing or resizing it with learned potentials"}, "values": {"has_imaginary_modes": true, "most_imaginary_frequency_cm-1": -28, "most_imaginary_at": "q = (1/2, 1/2, 0)", "highest_frequency_cm-1": 614, "optical_frequencies_at_gamma_cm-1": [40, 69, 75, 98, 122, 127, 129, 136, 145, 153, 161, 179, 186, 207, 210, 220, 235, 235, 241, 243, 249, 258, 274, 277, 297, 304, 314, 340, 390, 448, 468, 482, 487, 515, 552, 561, 579, 584, 593], "highest_longitudinal_frequency_at_gamma_cm-1": 614, "frequencies_at_zone_boundary_cm-1": {"q = (1/2, 1/2, 0)": [-28, 44, 79, 85, 92, 104, 117, 130, 135, 139, 141, 145, 161, 178, 181, 186, 204, 210, 214, 215, 217, 230, 240, 264, 266, 283, 288, 302, 307, 309, 345, 389, 422, 453, 505, 513, 530, 558, 566, 578, 581, 608], "q = (0, 0, 1/2)": [36, 52, 70, 76, 86, 95, 107, 110, 117, 129, 138, 138, 141, 151, 172, 191, 194, 204, 237, 239, 245, 247, 249, 255, 262, 269, 285, 294, 311, 321, 352, 354, 452, 468, 489, 493, 531, 532, 582, 585, 602, 602], "q = (1/2, 1/2, 1/2)": [44, 64, 78, 97, 97, 109, 117, 125, 130, 138, 142, 145, 161, 167, 180, 180, 198, 208, 219, 223, 232, 238, 247, 259, 261, 267, 286, 287, 316, 335, 345, 350, 430, 445, 502, 523, 545, 546, 568, 587, 597, 605], "q = (1, 0, 1/2)": [44, 73, 90, 91, 109, 111, 126, 129, 131, 140, 151, 153, 166, 167, 187, 188, 194, 205, 211, 222, 226, 227, 231, 236, 240, 254, 290, 295, 337, 343, 348, 350, 473, 484, 486, 494, 535, 535, 573, 573, 589, 592], "q = (1, 0, 0)": [62, 76, 77, 77, 101, 108, 123, 127, 129, 132, 138, 153, 156, 175, 180, 197, 206, 208, 213, 216, 219, 228, 233, 239, 245, 264, 290, 293, 299, 324, 373, 392, 464, 482, 494, 509, 520, 538, 554, 573, 579, 589]}, "dispersion_cm-1": {"(ζ, 0, 0)": {"ζ = 0": [0, 0, 0, 40, 69, 75, 98, 122, 127, 129, 136, 145, 153, 161, 179, 186, 207, 210, 220, 235, 236, 241, 246, 255, 258, 274, 277, 297, 304, 314, 340, 390, 448, 469, 482, 487, 515, 552, 561, 579, 593, 614], "ζ = 1/2*": [41, 47, 57, 70, 90, 107, 108, 124, 129, 133, 150, 152, 161, 165, 173, 183, 195, 203, 213, 228, 232, 241, 243, 247, 256, 265, 289, 297, 312, 320, 346, 392, 458, 481, 482, 484, 523, 552, 572, 582, 584, 586], "ζ = 1": [62, 76, 77, 77, 101, 108, 123, 127, 129, 132, 138, 153, 156, 175, 180, 197, 206, 208, 213, 216, 219, 228, 233, 239, 245, 264, 290, 293, 299, 324, 373, 392, 464, 482, 494, 509, 520, 538, 554, 573, 579, 589]}, "(0, ζ, 0)": {"ζ = 0": [0, 0, 0, 40, 69, 77, 98, 122, 128, 129, 136, 153, 158, 177, 186, 191, 207, 218, 220, 235, 235, 241, 243, 250, 258, 275, 277, 297, 305, 314, 340, 392, 448, 469, 482, 515, 524, 552, 561, 582, 585, 593], "ζ = 1/2*": [39, 61, 71, 79, 87, 96, 103, 124, 128, 144, 145, 158, 164, 175, 180, 183, 195, 210, 216, 222, 231, 242, 245, 253, 259, 265, 281, 300, 304, 308, 359, 389, 426, 452, 511, 518, 530, 558, 570, 582, 584, 588], "ζ = 1": [62, 76, 77, 77, 101, 108, 123, 127, 129, 132, 138, 153, 156, 175, 180, 197, 206, 208, 213, 216, 219, 228, 233, 239, 245, 264, 290, 293, 299, 324, 373, 392, 464, 482, 494, 509, 520, 538, 554, 573, 579, 589]}, "(0, 0, ζ)": {"ζ = 0": [0, 0, 0, 40, 69, 89, 98, 122, 129, 132, 136, 149, 153, 161, 179, 186, 208, 211, 220, 235, 237, 241, 245, 249, 258, 274, 277, 304, 314, 314, 340, 390, 448, 469, 487, 489, 515, 561, 566, 579, 593, 600], "ζ = 1/4*": [23, 45, 51, 68, 78, 80, 103, 113, 123, 131, 133, 143, 151, 160, 175, 188, 198, 212, 219, 239, 243, 246, 249, 254, 266, 268, 275, 304, 307, 323, 338, 376, 450, 468, 489, 491, 520, 546, 578, 581, 597, 602], "ζ = 1/2": [36, 52, 70, 76, 86, 95, 107, 110, 117, 129, 138, 138, 141, 151, 172, 191, 194, 204, 237, 239, 245, 247, 249, 255, 262, 269, 285, 294, 311, 321, 352, 354, 452, 468, 489, 493, 531, 532, 582, 585, 602, 602]}}, "density_of_states": {"bin_width_cm-1": 40, "percent_of_modes": [1, 7, 10, 12, 9, 13, 10, 7, 5, 2, 1, 3, 5, 5, 8, 1], "percent_imaginary": "<0.1"}, "mean_frequency_cm-1": null, "zero_point_energy_meV_per_atom": null, "vibrational_entropy_J_per_K_mol_atoms": null, "isochoric_heat_capacity_J_per_K_mol_atoms": null}, "ground_state": {"method": "r²SCAN", "program": "our DFT code", "energy_above_hull_meV_per_atom": 41, "magnetic_order": "antiferromagnetic"}, "notes_on_the_results": {"notes": ["There are imaginary modes at 1 of the 8 wavevectors that were calculated. The lowest calculated mode is 28i cm⁻¹ at q = (1/2, 1/2, 0). It has 99% of its kinetic energy on F. F moves furthest. So the crystal would distort at 0 K, unless zero-point motion prevents it. Heat can make such a structure stable, which harmonic phonons can't show.", "The sums over the modes don't count as values, since they need every mode to be real. With every imaginary mode taken as a real one of the same size, the sums over the zone give a mean frequency of 275 cm⁻¹, a zero-point energy of 51.1 meV per atom, and at 298 K an entropy of 25.2 and a heat capacity of 21.0 J/(K·mol of atoms). The lowest gap in the spectrum runs from 392 to 422 cm⁻¹.", "The forces are those of its calculated antiferromagnetic order at 0 K.", "The remaining notes are on the crystal's structure and ground state.", "In its magnetic order, a distortion strains the crystal by up to 1.2% and shifts atoms by up to 0.09 Å, which is averaged out in the structure that is given.", "Without a U, the gap in r²SCAN of a compound with moments on an open d shell can be several times too narrow."]}, "run_times": {"this_property": ["Our DFT code, r²SCAN single point, 207 runs (spin-polarised): from 14 s (28 atoms, 72 k-points) to 2.4 min (56 atoms, 36 k-points) on 16 vCPUs, summing to 3.1 h.", "Our DFT code, PBEsol+U single point, 3 runs (28 atoms, spin-polarised): from 5 s (30 k-points) to 24 s (140 k-points) on 16 vCPUs, summing to 47 s.", "Our DFT code, PBEsol+U relaxation (28 atoms, 64 k-points, spin-polarised, 7 steps): 41 s on 16 vCPUs (Intel Xeon).", "Our DFT code, PBEsol+U single point with band energies, 2 runs (28 atoms, 140 k-points, spin-polarised): 29 s (bands at 14 k-points) and 88 s (bands at 236 k-points) on 16 vCPUs (Intel Xeon).", "Our DFT code, PBEsol+U DFPT permittivity and Born charges with their ground state (28 atoms, 140 k-points, further k-points of its own for the field's response, spin-polarised): 7.8 min on 16 vCPUs (Intel Xeon).", "phonopy, phonon spectrum and thermal properties from given force constants (14 atoms): 7 s on 4 vCPUs (AMD EPYC).", "phonopy, phonon density of states from given force constants (14 atoms): 4 s on 4 vCPUs (AMD EPYC).", "phonopy, phonon dispersion from given force constants (14 atoms): 2 s on 4 vCPUs (AMD EPYC).", "Together these used 53 vCPU-hours."]}}